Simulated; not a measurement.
{"material": "I-42d SiO₂(001) on Cmcm TlI(111)", "family": "junctions of semiconductors and insulators", "design": {"substrate": "TlI", "film": "SiO2 I-42d", "fit": 1}, "method": "One abrupt interface between two stoichiometric slabs in vacuum, at 0 K, with the film strained to the substrate. Indices are on the axes of each space group's standard setting. Each crystal was relaxed beforehand in r²SCAN+rVV10 in VASP. The learned potential PET-MAD ranked its faces and endings, and with D3 chose the arrangement, and but for magnetic metals and some other magnets set the film's thinning and inner displacements and each slab's far face, which DFT holds as they are. r²SCAN+rVV10 in our DFT code (PAW, 480 eV, dipole correction) relaxed up to 6 Å on each side of the interface, and the same atoms of each slab alone, for up to three pairs of endings. The values are those of the pair with the highest work of separation less the cost of its two cuts, which is the potential's less what the bare slabs gain in DFT. That pair's bare film is then compared, by its shape, with a table, made once beforehand, of the substrates that this library's calculations relaxed for the same cut of its face. Here the most like of them lies clearly above the lowest in a cell that tiles this one, of those with no more paired anions. So the film is also started from that lowest slab, strained to fit, and relaxed and run in the same way as the search's. It ends 1.02 J/m² lower, so the work of separation, the film's bare levels and the dipole are that film's. The field that carries the film's band edges to the interface in the joined cell is still fitted with the search's own film. Band edges are those of the unstrained bulk crystals in HSE06, plus any spin–orbit shift, lined up by the atoms' potentials in each slab's middle, and followed to the interface along any field there. The spin–orbit shifts of TlI are HSE06's own, on that build. They're how far the whole zone's edges move, against the mean potential, when the coupling is turned on.", "check_against_measurements": {"summary": "The valence offsets were compared with published measurements on 103 pairs, whatever face was measured, and the conduction offsets on 40, many of them derived from measured gaps. They were 0.91 and 0.93 eV off (root mean square). Half of the valence offsets were within 0.38 eV, but 19 missed by over 1 eV, and the worst by 3.9 eV. Sorted afterwards, those with a face that is said to be made neutral by a partly filled plane, or with a warning of a field, did no better than predicting no change, and those with a gap of over 6 eV were about 1.2 eV off. The work and the dipole are unchecked. About a fifth of the library was added after this comparison: most of its magnets, ordered alloys and semimetals, every crystal of over 24 atoms, and those with Pr, Nd or a noble gas.", "properties": {"valence offset": {"bar": "missed, with a mean error in a change of 0.92 eV, against a bar of 0.35 and 1.76 for predicting no change", "least_change_taken_as_resolved": "0.95 eV"}, "conduction offset": {"bar": "missed, with a mean error in a change of 0.70 eV, against a bar of 0.35 and 1.42 for predicting no change", "least_change_taken_as_resolved": "0.95 eV"}}}, "known_limit": "Our DFT code often warns that a k-mesh, which is shifted off Γ, lacks the crystal's symmetry. For 107 bulk crystals with that warning, the HSE06 gaps were within 0.1 eV of VASP's. Its effect on the slabs is untested.", "warnings": ["Nothing tests how far the two crystals would react in time, or whether this interface could be grown. Other faces, endings or oxygen contents can give very different values."], "caution": "Some of these results are doubtful; see the notes after them.", "substrate": {"formula": "TlI", "space_group": "Cmcm", "lattice_lengths_A": [4.593, 12.852, 5.215], "face": "(111)", "cells_in_the_ending": 1, "outer_planes_before_relaxing": "TlI, TlI at 0.9 Å", "on_the_relaxed_bare_face": "each element's outermost atom lies at a depth of 0.0 Å for I and 0.0 Å for Tl", "hse06_gap_eV": 2.14, "r2scan_rvv10_gap_without_spin_orbit_coupling_eV": 2.4, "spin_orbit_coupling_included": true, "bare_ionisation_energy_eV": 5.61, "bare_electron_affinity_eV": 3.47}, "film": {"formula": "SiO2", "space_group": "I-42d", "lattice_lengths_A": [4.886, 4.886, 7.298], "face": "(001)", "cells_in_the_ending": 1, "outer_planes_before_relaxing": "O, Si at 0.9 Å, O₂ at 1.8 Å, Si at 2.7 Å (the cut goes through a plane of O₂, and leaves it partly filled, with O)", "on_the_relaxed_bare_face": "each element's outermost atom lies at a depth of 0.0 Å for O and 1.1 Å for Si", "note": "The lattice lengths are the unstrained crystal's, and the bare levels the strained film's.", "hse06_gap_eV": 7.83, "r2scan_rvv10_gap_without_spin_orbit_coupling_eV": 6.53, "spin_orbit_coupling_included": false, "bare_ionisation_energy_eV": 9.81, "bare_electron_affinity_eV": 1.98}, "fit": "6 cells of SiO₂(001) on 3 of TlI(111), with [2-10] along [3-1-2], in 138.7 Å² and 252 atoms; the film is strained by +1.7% and −4.7% in the plane and +0.9% along its normal", "values": {"valence_offset_eV": null, "conduction_offset_eV": null, "work_of_separation_J_per_m2": null, "shortest_distance_across_A": 2.35, "interface_dipole_eV": null, "alignment": null}, "standard_errors": {}, "definitions": {"valence_offset_eV": "The film's valence edge less the substrate's.", "conduction_offset_eV": "The film's conduction edge less the substrate's.", "work_of_separation_J_per_m2": "The energy to part the interface into two relaxed slabs, with the film still strained.", "shortest_distance_across_A": "The shortest distance between an atom of the substrate and one of the film.", "interface_dipole_eV": "How far joining raises the film's levels against the substrate's, from where a common vacuum level puts them."}, "search": ["TlI ends, before relaxing and in one cell of its face, in TlI, TlI at 0.9 Å", "SiO₂ ends, before relaxing and in one cell of its face, in O, Si at 0.9 Å, O₂ at 1.8 Å, Si at 2.7 Å (the cut goes through a plane of O₂, and leaves it partly filled, with O)"], "other_endings": [], "bonding": "shortest distance across 2.35 Å (O–Tl, the film's atom first); contacts within 1.17 times their covalent radii and 0.7 Å of both atoms' shortest: O–Tl 2.2 per nm² at 2.35–2.44 Å, Si–I 2.9 per nm² at 2.47–2.56 Å", "structure": {"cell_A": [[8.369, 6.775, 0.0], [-12.103, 6.775, 0.0], [0.0, 0.0, 51.2]], "symbols": "Tl I I Tl Tl I I Tl Tl I I Tl Tl I I Tl Tl I I Tl Tl I I Tl Tl I I Tl Tl I I Tl Tl I I Tl Tl I I Tl Tl I I Tl Tl I I Tl Tl I I Tl Tl I I Tl Tl I I Tl Tl I I Tl Tl I I Tl Tl I I Tl O Si O O Si O O Si O O Si O O Si O O Si O O Si O O Si O O Si O O Si O O Si O O Si O O Si O O Si O O Si O O Si O O Si O O Si O O Si O O Si O O Si O O Si O O Si O O Si O O Si O O Si O O Si O O Si O O Si O O Si O O Si O O Si O O Si O O Si O O Si O O Si O O Si O O Si O O Si O O Si O O Si O O Si O O Si O O Si O O Si O O Si O O Si O O Si O O Si O O Si O O Si O O Si O O Si O O Si O O Si O O Si O O Si O O Si O O Si O O Si O", "substrate_atoms": 72, "positions_from_the_learned_potential_A": [[-4.3, 7.8, 6.73], [-3.91, 11.21, 6.69], [-0.66, 8.41, 7.47], [-8.53, 5.06, 7.58], [-2.81, 10.56, 9.85], [-3.97, 7.26, 10.02], [-7.5, 4.51, 10.76], [-0.31, 7.99, 10.87], [-9.64, 6.56, 13.27], [-2.42, 10.04, 13.37], [0.88, 7.28, 14.13], [-7.1, 3.97, 14.23], [-1.27, 9.32, 16.6], [-9.25, 6.02, 16.7], [-4.4, 10.04, 17.46], [-5.55, 6.73, 17.56], [-8.1, 5.41, 19.92], [-0.7, 8.78, 19.92], [-2.86, 12.9, 20.82], [-3.89, 9.42, 20.75], [0.66, 8.05, 24.23], [0.46, 11.18, 23.06], [-2.83, 8.44, 25.04], [-2.71, 11.88, 24.48], [0.98, 1.02, 6.73], [1.37, 4.44, 6.69], [-7.49, 8.41, 7.47], [5.12, 5.06, 7.58], [2.46, 3.79, 9.85], [-10.79, 7.26, 10.02], [-5.95, 11.29, 10.76], [-7.13, 7.99, 10.87], [4.0, 6.56, 13.27], [2.86, 3.26, 13.37], [-5.95, 7.28, 14.13], [-5.55, 10.75, 14.23], [-8.1, 9.32, 16.6], [4.4, 6.02, 16.7], [0.88, 3.26, 17.46], [8.1, 6.73, 17.56], [5.52, 5.35, 20.05], [-7.75, 8.86, 19.94], [2.37, 6.03, 20.91], [1.16, 2.75, 20.76], [-7.17, 7.84, 23.53], [-5.73, 10.86, 23.15], [-9.76, 8.08, 25.97], [1.13, 4.03, 24.4], [2.52, 7.8, 6.73], [-5.45, 4.44, 6.69], [-2.21, 1.63, 7.47], [-1.71, 5.06, 7.58], [-4.36, 3.79, 9.85], [2.86, 7.26, 10.02], [-0.67, 4.51, 10.76], [-1.86, 1.22, 10.87], [-2.82, 6.56, 13.27], [-3.97, 3.26, 13.37], [-0.67, 0.5, 14.13], [-0.27, 3.97, 14.23], [-2.82, 2.55, 16.6], [-2.42, 6.02, 16.7], [2.42, 10.04, 17.46], [1.27, 6.73, 17.56], [-1.43, 5.45, 19.98], [-2.39, 2.11, 20.01], [-4.47, 6.07, 21.04], [2.7, 9.47, 20.83], [6.72, 7.4, 23.59], [-2.21, 4.06, 24.88], [3.64, 6.28, 24.77], [-5.48, 5.13, 25.23], [-1.97, 12.11, 44.51], [-2.76, 11.45, 43.41], [-2.37, 10.09, 42.67], [-7.59, 6.39, 42.6], [-7.52, 7.73, 41.69], [0.7, 10.24, 40.93], [-11.06, 6.4, 40.7], [-9.93, 7.25, 39.9], [-9.01, 6.31, 38.96], [-1.12, 10.54, 38.97], [-0.88, 11.81, 38.01], [-2.21, 12.05, 37.12], [-7.91, 4.79, 37.13], [-3.28, 11.24, 36.22], [-2.42, 10.26, 35.29], [-7.71, 6.58, 35.28], [-7.47, 7.85, 34.33], [0.82, 10.35, 33.44], [-10.94, 6.49, 33.45], [-9.87, 7.29, 32.54], [-9.02, 6.26, 31.64], [-1.16, 10.5, 31.61], [-0.87, 11.77, 30.69], [-2.08, 11.96, 29.65], [-7.86, 4.79, 29.89], [-3.39, 11.53, 28.82], [-2.96, 10.77, 27.44], [-7.78, 6.89, 28.27], [-7.46, 7.92, 27.06], [7.63, 6.41, 25.6], [4.08, 8.73, 44.51], [3.29, 8.06, 43.41], [3.68, 6.7, 42.67], [-1.54, 3.0, 42.6], [-1.47, 4.34, 41.69], [6.75, 6.85, 40.93], [-5.0, 3.01, 40.7], [-3.88, 3.86, 39.9], [-2.96, 2.92, 38.96], [4.93, 7.15, 38.97], [5.17, 8.42, 38.01], [3.84, 8.66, 37.12], [-1.86, 1.4, 37.13], [2.77, 7.85, 36.22], [3.63, 6.87, 35.29], [-1.65, 3.19, 35.28], [-1.41, 4.47, 34.33], [6.87, 6.97, 33.44], [-4.89, 3.1, 33.45], [-3.82, 3.9, 32.54], [-2.89, 2.87, 31.72], [4.98, 7.1, 31.52], [5.15, 8.47, 30.69], [3.76, 8.8, 29.94], [-2.02, 1.64, 29.64], [2.61, 8.05, 29.1], [3.27, 7.38, 27.79], [-1.51, 3.88, 28.19], [-0.98, 4.83, 27.0], [1.7, 9.39, 25.87], [-0.72, 7.6, 44.51], [-1.51, 6.93, 43.41], [-1.12, 5.57, 42.67], [2.02, 8.65, 42.6], [2.1, 9.99, 41.69], [1.95, 5.72, 40.93], [-1.44, 8.66, 40.7], [-0.32, 9.5, 39.9], [0.6, 8.57, 38.96], [0.12, 6.02, 38.97], [0.37, 7.29, 38.01], [-0.96, 7.53, 37.12], [1.7, 7.05, 37.13], [-2.03, 6.72, 36.22], [-1.17, 5.74, 35.29], [1.91, 8.83, 35.28], [2.15, 10.11, 34.33], [2.06, 5.84, 33.44], [-1.33, 8.74, 33.45], [-0.25, 9.55, 32.54], [0.61, 8.58, 31.59], [0.06, 6.04, 31.71], [0.45, 7.24, 30.72], [-0.72, 7.35, 29.63], [1.87, 6.94, 30.01], [-2.02, 6.97, 28.8], [-1.62, 6.26, 27.4], [1.49, 9.07, 28.59], [1.07, 9.85, 27.23], [-0.58, 9.73, 27.2], [-5.53, 6.47, 44.51], [-6.32, 5.8, 43.41], [-5.93, 4.45, 42.67], [-2.78, 7.52, 42.6], [-2.71, 8.86, 41.69], [-2.86, 4.59, 40.93], [-6.25, 7.53, 40.7], [-5.12, 8.37, 39.9], [-4.21, 7.44, 38.96], [-4.69, 4.89, 38.97], [-4.44, 6.16, 38.01], [-5.77, 6.4, 37.12], [-3.11, 5.92, 37.13], [-6.84, 5.6, 36.22], [-5.98, 4.61, 35.29], [-2.9, 7.71, 35.28], [-2.66, 8.98, 34.33], [-2.74, 4.71, 33.44], [-6.13, 7.61, 33.45], [-5.06, 8.42, 32.54], [-4.31, 7.41, 31.53], [-4.59, 4.85, 31.5], [-4.4, 6.13, 30.55], [-5.61, 6.12, 29.47], [-3.04, 6.09, 29.68], [-6.98, 5.6, 28.81], [-6.81, 4.62, 27.53], [-2.67, 8.38, 28.33], [-2.14, 9.41, 27.21], [-6.48, 7.49, 25.93], [-6.78, 10.98, 44.51], [-7.57, 10.32, 43.41], [-7.18, 8.96, 42.67], [-4.03, 12.04, 42.6], [8.15, 6.6, 41.69], [-4.11, 9.11, 40.93], [4.61, 5.27, 40.7], [5.74, 6.12, 39.9], [-5.45, 11.96, 38.96], [-5.93, 9.41, 38.97], [-5.68, 10.68, 38.01], [5.09, 4.14, 37.12], [-4.35, 10.44, 37.13], [4.02, 3.34, 36.22], [-7.22, 9.13, 35.29], [-4.14, 12.22, 35.28], [8.2, 6.72, 34.33], [-3.99, 9.23, 33.44], [4.73, 5.36, 33.45], [5.8, 6.16, 32.54], [-5.38, 11.96, 31.66], [-5.87, 9.42, 31.57], [-5.62, 10.72, 30.67], [5.16, 4.23, 29.78], [-4.33, 10.56, 29.71], [4.11, 3.58, 28.75], [-7.21, 9.36, 27.75], [-4.14, 12.84, 28.33], [7.23, 6.78, 27.08], [5.65, 6.42, 27.36], [0.52, 3.08, 44.51], [-0.27, 2.41, 43.41], [0.12, 1.06, 42.67], [3.27, 4.13, 42.6], [3.34, 5.47, 41.69], [-8.91, 7.98, 40.93], [-0.2, 4.14, 40.7], [0.93, 4.99, 39.9], [1.84, 4.05, 38.96], [1.37, 1.51, 38.97], [1.61, 2.77, 38.01], [0.28, 3.01, 37.12], [2.94, 2.53, 37.13], [-0.79, 2.21, 36.22], [0.07, 1.22, 35.29], [3.15, 4.32, 35.28], [3.39, 5.6, 34.33], [-8.8, 8.1, 33.44], [-0.08, 4.23, 33.45], [0.99, 5.03, 32.54], [1.75, 4.07, 31.49], [1.52, 1.51, 31.5], [1.65, 2.78, 30.52], [0.38, 2.75, 29.54], [2.95, 2.8, 29.55], [-0.96, 2.44, 28.71], [-0.82, 1.58, 27.36], [3.56, 4.79, 27.81], [4.1, 6.17, 27.2], [0.51, 4.81, 26.53]], "relaxed_positions_A": [[-4.3, 7.8, 6.73], [-3.91, 11.21, 6.69], [-0.66, 8.41, 7.47], [-8.53, 5.06, 7.58], [-2.81, 10.56, 9.85], [-3.97, 7.26, 10.02], [-7.5, 4.51, 10.76], [-0.31, 7.99, 10.87], [-9.64, 6.56, 13.27], [-2.42, 10.04, 13.37], [0.88, 7.28, 14.13], [-7.1, 3.97, 14.23], [-1.27, 9.32, 16.6], [-9.25, 6.02, 16.7], [-4.4, 10.04, 17.46], [-5.55, 6.73, 17.56], [-8.12, 5.38, 19.89], [-0.71, 8.77, 19.95], [-2.86, 12.92, 20.88], [-3.89, 9.42, 20.73], [0.68, 8.07, 24.19], [0.45, 11.18, 23.07], [-2.78, 8.46, 25.0], [-2.73, 11.88, 24.41], [0.98, 1.02, 6.73], [1.37, 4.44, 6.69], [-7.49, 8.41, 7.47], [5.12, 5.06, 7.58], [2.46, 3.79, 9.85], [-10.79, 7.26, 10.02], [-5.95, 11.29, 10.76], [-7.13, 7.99, 10.87], [4.0, 6.56, 13.27], [2.86, 3.26, 13.37], [-5.95, 7.28, 14.13], [-5.55, 10.75, 14.23], [-8.1, 9.32, 16.6], [4.4, 6.02, 16.7], [0.88, 3.26, 17.46], [8.1, 6.73, 17.56], [5.51, 5.32, 19.99], [-7.75, 8.84, 19.94], [2.41, 6.03, 20.93], [1.19, 2.75, 20.73], [-7.26, 7.84, 23.48], [-5.75, 10.79, 23.17], [-9.81, 8.12, 26.0], [1.07, 4.04, 24.34], [2.52, 7.8, 6.73], [-5.45, 4.44, 6.69], [-2.21, 1.63, 7.47], [-1.71, 5.06, 7.58], [-4.36, 3.79, 9.85], [2.86, 7.26, 10.02], [-0.67, 4.51, 10.76], [-1.86, 1.22, 10.87], [-2.82, 6.56, 13.27], [-3.97, 3.26, 13.37], [-0.67, 0.5, 14.13], [-0.27, 3.97, 14.23], [-2.82, 2.55, 16.6], [-2.42, 6.02, 16.7], [2.42, 10.04, 17.46], [1.27, 6.73, 17.56], [-1.45, 5.43, 19.94], [-2.4, 2.09, 20.02], [-4.48, 6.08, 21.07], [2.74, 9.47, 20.81], [6.7, 7.31, 23.49], [-2.28, 3.93, 24.91], [3.61, 6.22, 24.74], [-5.48, 5.17, 25.19], [-1.97, 12.11, 44.47], [-2.76, 11.45, 43.38], [-2.37, 10.09, 42.63], [-7.59, 6.39, 42.56], [-7.52, 7.73, 41.66], [0.7, 10.24, 40.89], [-11.06, 6.4, 40.66], [-9.93, 7.25, 39.87], [-9.01, 6.31, 38.93], [-1.12, 10.54, 38.94], [-0.88, 11.81, 37.98], [-2.21, 12.05, 37.09], [-7.92, 4.79, 37.09], [-3.28, 11.24, 36.19], [-2.42, 10.25, 35.25], [-7.71, 6.58, 35.25], [-7.47, 7.85, 34.3], [0.82, 10.35, 33.41], [-10.94, 6.49, 33.41], [-9.87, 7.29, 32.51], [-9.02, 6.26, 31.62], [-1.16, 10.5, 31.58], [-0.86, 11.78, 30.65], [-2.08, 11.97, 29.62], [-7.85, 4.79, 29.87], [-3.38, 11.54, 28.78], [-2.94, 10.78, 27.4], [-7.8, 6.9, 28.26], [-7.5, 7.92, 27.02], [7.62, 6.42, 25.56], [4.08, 8.73, 44.47], [3.29, 8.06, 43.38], [3.68, 6.7, 42.63], [-1.54, 3.0, 42.56], [-1.47, 4.34, 41.66], [6.75, 6.85, 40.89], [-5.01, 3.01, 40.66], [-3.88, 3.86, 39.87], [-2.96, 2.92, 38.93], [4.93, 7.15, 38.94], [5.17, 8.42, 37.98], [3.84, 8.66, 37.09], [-1.86, 1.4, 37.09], [2.77, 7.85, 36.19], [3.63, 6.87, 35.25], [-1.66, 3.19, 35.25], [-1.42, 4.47, 34.3], [6.87, 6.97, 33.41], [-4.89, 3.1, 33.41], [-3.82, 3.9, 32.51], [-2.89, 2.87, 31.7], [4.98, 7.1, 31.49], [5.16, 8.47, 30.66], [3.77, 8.8, 29.9], [-1.99, 1.64, 29.63], [2.63, 8.05, 29.05], [3.28, 7.38, 27.76], [-1.5, 3.89, 28.21], [-1.01, 4.81, 26.96], [1.72, 9.41, 25.83], [-0.73, 7.6, 44.47], [-1.52, 6.93, 43.38], [-1.13, 5.57, 42.63], [2.02, 8.65, 42.56], [2.1, 9.99, 41.66], [1.95, 5.72, 40.89], [-1.44, 8.66, 40.66], [-0.32, 9.5, 39.87], [0.6, 8.57, 38.93], [0.12, 6.02, 38.94], [0.37, 7.29, 37.98], [-0.96, 7.53, 37.09], [1.7, 7.05, 37.09], [-2.04, 6.72, 36.19], [-1.17, 5.74, 35.25], [1.91, 8.83, 35.25], [2.15, 10.11, 34.3], [2.06, 5.84, 33.41], [-1.33, 8.74, 33.41], [-0.25, 9.55, 32.51], [0.59, 8.58, 31.54], [0.07, 6.05, 31.68], [0.45, 7.23, 30.67], [-0.69, 7.31, 29.56], [1.89, 6.95, 29.98], [-2.02, 6.97, 28.74], [-1.66, 6.25, 27.34], [1.51, 9.07, 28.55], [1.09, 9.86, 27.19], [-0.56, 9.76, 27.19], [-5.53, 6.47, 44.47], [-6.32, 5.8, 43.38], [-5.93, 4.44, 42.63], [-2.78, 7.52, 42.56], [-2.71, 8.86, 41.66], [-2.86, 4.59, 40.89], [-6.25, 7.53, 40.66], [-5.12, 8.37, 39.87], [-4.21, 7.44, 38.93], [-4.69, 4.89, 38.94], [-4.44, 6.16, 37.98], [-5.77, 6.4, 37.09], [-3.11, 5.92, 37.09], [-6.84, 5.6, 36.19], [-5.98, 4.61, 35.25], [-2.9, 7.71, 35.25], [-2.66, 8.98, 34.3], [-2.75, 4.71, 33.41], [-6.13, 7.61, 33.41], [-5.06, 8.42, 32.51], [-4.3, 7.4, 31.51], [-4.58, 4.84, 31.46], [-4.4, 6.14, 30.51], [-5.62, 6.15, 29.45], [-3.04, 6.11, 29.64], [-6.99, 5.61, 28.79], [-6.78, 4.63, 27.51], [-2.64, 8.4, 28.3], [-2.12, 9.42, 27.17], [-6.53, 7.45, 25.89], [-6.78, 10.98, 44.47], [-7.57, 10.32, 43.38], [-7.18, 8.96, 42.63], [-4.03, 12.04, 42.56], [8.15, 6.6, 41.66], [-4.11, 9.11, 40.89], [4.61, 5.27, 40.66], [5.73, 6.12, 39.87], [-5.45, 11.96, 38.93], [-5.93, 9.41, 38.94], [-5.69, 10.68, 37.98], [5.09, 4.14, 37.09], [-4.35, 10.44, 37.09], [4.02, 3.34, 36.19], [-7.22, 9.13, 35.25], [-4.14, 12.22, 35.25], [8.2, 6.72, 34.3], [-3.99, 9.22, 33.41], [4.72, 5.36, 33.41], [5.8, 6.16, 32.51], [-5.38, 11.95, 31.64], [-5.87, 9.42, 31.53], [-5.61, 10.72, 30.63], [5.18, 4.23, 29.75], [-4.31, 10.57, 29.68], [4.12, 3.57, 28.73], [-7.2, 9.35, 27.72], [-4.13, 12.85, 28.3], [7.21, 6.78, 27.04], [5.65, 6.39, 27.33], [0.52, 3.08, 44.47], [-0.27, 2.41, 43.38], [0.12, 1.06, 42.63], [3.27, 4.13, 42.56], [3.34, 5.47, 41.66], [-8.91, 7.98, 40.89], [-0.2, 4.14, 40.66], [0.93, 4.99, 39.87], [1.84, 4.05, 38.93], [1.36, 1.51, 38.94], [1.61, 2.77, 37.98], [0.28, 3.01, 37.09], [2.94, 2.53, 37.09], [-0.79, 2.21, 36.19], [0.07, 1.22, 35.25], [3.15, 4.32, 35.25], [3.39, 5.59, 34.3], [-8.8, 8.1, 33.41], [-0.08, 4.23, 33.41], [0.99, 5.03, 32.51], [1.74, 4.07, 31.45], [1.51, 1.51, 31.47], [1.66, 2.78, 30.48], [0.4, 2.73, 29.49], [2.98, 2.79, 29.55], [-0.96, 2.44, 28.69], [-0.86, 1.59, 27.33], [3.54, 4.78, 27.81], [4.09, 6.14, 27.16], [0.47, 4.82, 26.48]], "largest_force_eV_per_A": 0.038}, "notes_on_the_results": {"warnings": ["The slab of SiO₂ carries a field. The values are less sure for that.", "SiO₂'s bare levels, and so the dipole, are those of its partly filled plane, and may be far from a real surface's. So may the line-up, where the crystals hardly bond.", "The joined cell has rearranged, moving an atom of I in TlI by 2.7 Å and an atom of O in SiO₂ by 2.0 Å, and another search could end elsewhere.", "Alone, the slab of SiO₂ has rearranged, moving an atom of O by 2.5 Å. Its bare levels are that slab's, and the work is measured against it.", "The joined cell is the search's own, and wasn't started again from the lower bare film, so it may not be the lowest. A lower one would have a higher work, and could have another line-up and dipole.", "The comparison with measurements had each search's own bare slabs and joined cell, so it doesn't test a work that is found this way.", "The comparison with measurements had no search of the whole zone, and took every spin–orbit shift from r²SCAN, so it doesn't test how the edges of TlI are found here."], "why_null": "Values of valence_offset_eV, conduction_offset_eV, work_of_separation_J_per_m2, interface_dipole_eV and alignment that aren't known to be sound are left out."}, "run_times": ["structure search with the learned potential PET-MAD and D3 (252 atoms): 1,718 s on 16 vCPUs (AMD EPYC).", "r²SCAN+rVV10 potentials and edges of a bulk crystal in our DFT code, 2 runs (4 to 6 atoms): 6 s each on 16 vCPUs (AMD EPYC).", "HSE06 band edges of a bulk crystal in our DFT code, 2 runs (4 to 6 atoms): 8 to 13 s each on 16 vCPUs (AMD EPYC).", "r²SCAN+rVV10 relaxation of a slab in our DFT code, 3 runs (72 to 252 atoms): 47 to 1,067 s each on 16 vCPUs (Intel Xeon).", "r²SCAN+rVV10 single point of a slab in our DFT code, 3 runs (72 to 252 atoms): 44 to 256 s each on 16 vCPUs (AMD EPYC, Intel Xeon).", "r²SCAN+rVV10 relaxation of the film that starts from the table's slab in our DFT code (180 atoms): 241 s on 16 vCPUs (Intel Xeon).", "r²SCAN+rVV10 single point of the film that starts from the table's slab in our DFT code (180 atoms): 203 s on 16 vCPUs (Intel Xeon).", "HSE06 band edges of TlI, at listed points and over the zone, in our DFT code (4 atoms): 14 s on 16 vCPUs (Intel Xeon).", "HSE06 band edges of TlI over the zone, without and with spin–orbit coupling, each started from r²SCAN, in our DFT code (4 atoms): 87 s on 16 vCPUs (Intel Xeon).", "HSE06 band edges of SiO₂, at listed points and over the zone, in our DFT code (6 atoms): 9 s on 16 vCPUs (AMD EPYC)."]}